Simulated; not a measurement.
{"formula": "Y2Sc2Ge2O", "space_group": "I4/mmm", "property": "plasma frequency and Fermi velocity", "method": {"name": "r²SCAN", "program": "The DFT code and BoltzTraP2 26.3.1", "known_error": "In our tests on 28 metals, its plasma frequencies missed the measured ones by 13% in the median and were mostly too high, most of all in the magnets Fe and FeSn, at 1.7 and 2.6 times the measured."}, "notes": ["BoltzTraP2 interpolated the bands from 351 irreducible k-points. The sums over the Fermi surface are at 300 K, without spin–orbit coupling. The plasma frequency is Drude's, unscreened. All electrons are taken to have one mean free path λ, which isn't calculated. Correlations that make electrons heavier are left out.", "These are the figures of the magnetic order that is given, and can change much with that order.", "The remaining notes are on the crystal's structure and ground state.", "r²SCAN can give a metal moments that are too large, or that the real one lacks, and can choose the wrong order."], "structure": {"cell": {"a": 4.226, "c": 15.543}, "sites": [["Y", "4e", 0, 0, 0.1742], ["Sc", "4c", 0, 0.5, 0], ["Ge", "4e", 0, 0, 0.37], ["O", "2a", 0, 0, 0]], "relaxed_in": "r²SCAN", "starting_structure": "a guess, made by putting other elements into another crystal's structure, and relaxing or resizing it with learned potentials"}, "values": {"plasma_frequency_eV": 2.51, "rms_fermi_velocity_1e5_m_per_s": 3.72, "resistivity_times_mean_free_path_1e-16_ohm_m2": 29.9, "lowest_plasma_frequency_eV": 2.16, "highest_plasma_frequency_eV": 2.68, "resistivity_times_mean_free_path_along_best_axis_1e-16_ohm_m2": 26.8, "resistivity_times_mean_free_path_along_worst_axis_1e-16_ohm_m2": 39.0, "spin_polarisation_of_current_percent": 41}, "ground_state": {"method": "r²SCAN", "program": "dft", "energy_above_hull_meV_per_atom": 0, "magnetic_order": "ferromagnetic"}, "notes_on_the_results": {"notes": ["The plasma frequency is 2.68 eV in the ab plane and 2.16 along c, with a root mean square of 2.51.", "The resistivity times λ is 26.8 × 10⁻¹⁶ Ω m² in the ab plane and 39.0 along c, with a harmonic mean of 29.9.", "The mean plasma frequency is 2.11 eV for the majority spin and 1.37 eV for the minority spin, which add in squares. In these sums the two spins have 0.24 and 0.11 states per eV and atom, with root-mean-square velocities of 3.74 and 3.67 × 10⁵ m/s. With one relaxation time, the current's spin polarisation is 41%, in favour of the majority spin."]}, "run_times": {"this_property": ["r²SCAN single point with band energies, 5 runs (7 atoms, 784 k-points, spin-polarised): from 15 s (bands at 60 k-points) to 27 s (bands at 320 k-points) on 16 vCPUs (AMD EPYC), summing to 1.7 min.", "BoltzTraP2, band interpolation and Boltzmann transport, 3 runs (7 atoms, 9 bands): from 4 s (60 irreducible k-points) to 5 s (351 irreducible k-points) on 4 vCPUs (AMD EPYC), summing to 13 s.", "Together these used 29 vCPU-minutes."]}}